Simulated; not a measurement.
{"material": "Ia-3 Dy₂O₃(110) on F-43m SiGe(110)", "family": "junctions of semiconductors and insulators", "design": {"substrate": "SiGe", "film": "Dy2O3", "fit": 1}, "method": "One abrupt interface between two stoichiometric slabs in vacuum, at 0 K, with the film strained to the substrate. Indices are on the axes of each space group's standard setting. Each crystal was relaxed beforehand in r²SCAN+rVV10 in VASP. The learned potential PET-MAD ranked its faces and endings, and with D3 chose the arrangement, and but for magnetic metals and some other magnets set the film's thinning and inner displacements and each slab's far face, which DFT holds as they are. r²SCAN+rVV10 in our DFT code (PAW, 480 eV, dipole correction) relaxed up to 6 Å on each side of the interface, and the same atoms of each slab alone, for up to three pairs of endings. The values are those of the pair with the highest work of separation less the cost of its two cuts, which is the potential's less what the bare slabs gain in DFT. Band edges are those of the unstrained bulk crystals in HSE06, plus any spin–orbit shift from r²SCAN in VASP, lined up by the atoms' potentials in each slab's middle, and followed to the interface along any field there.", "check_against_measurements": {"summary": "The valence offsets were compared with published measurements on 103 pairs, whatever face was measured, and the conduction offsets on 40, many of them derived from measured gaps. They were 0.91 and 0.93 eV off (root mean square). Half of the valence offsets were within 0.38 eV, but 19 missed by over 1 eV, and the worst by 3.9 eV. Sorted afterwards, those with a face that is said to be made neutral by a partly filled plane, or with a warning of a field, did no better than predicting no change, and those with a gap of over 6 eV were about 1.2 eV off. The work and the dipole are unchecked. About a fifth of the library was added after this comparison: most of its magnets, ordered alloys and semimetals, every crystal of over 24 atoms, and those with Pr, Nd or a noble gas.", "properties": {"valence offset": {"bar": "missed, with a mean error in a change of 0.92 eV, against a bar of 0.35 and 1.76 for predicting no change", "least_change_taken_as_resolved": "0.95 eV"}, "conduction offset": {"bar": "missed, with a mean error in a change of 0.70 eV, against a bar of 0.35 and 1.42 for predicting no change", "least_change_taken_as_resolved": "0.95 eV"}}}, "known_limit": "Where our DFT code holds a lanthanide's 4f shell in the core, it uses pslibrary's PAW files with an added f projector. That projector was set by agreement with VASP, so a repeat in VASP isn't wholly independent. Our DFT code often warns that a k-mesh, which is shifted off Γ, lacks the crystal's symmetry. For 107 bulk crystals with that warning, the HSE06 gaps were within 0.1 eV of VASP's. Its effect on the slabs is untested.", "warnings": ["The 4f electrons of Dy are held in the core, as for a trivalent atom, by pslibrary's PAW files with an added f projector that was set by agreement with VASP.", "Only those faces of Dy₂O₃ that have small cells were tried, so it may have one of lower energy.", "Nothing tests how far the two crystals would react in time, or whether this interface could be grown. Other faces, endings or oxygen contents can give very different values."], "caution": "Some of these results are doubtful; see the notes after them.", "substrate": {"formula": "SiGe", "space_group": "F-43m", "lattice_lengths_A": [5.53, 5.53, 5.53], "face": "(110)", "cells_in_the_ending": 1, "outer_planes_before_relaxing": "SiGe, SiGe at 2.0 Å", "on_the_relaxed_bare_face": "each element's outermost atom lies at a depth of 0.0 Å for Ge and 0.8 Å for Si", "hse06_gap_eV": 1.01, "r2scan_rvv10_gap_without_spin_orbit_coupling_eV": 0.72, "spin_orbit_coupling_included": true, "bare_ionisation_energy_eV": 5.16, "bare_electron_affinity_eV": 4.15}, "film": {"formula": "Dy2O3", "space_group": "Ia-3", "lattice_lengths_A": [10.57, 10.57, 10.57], "face": "(110)", "cells_in_the_ending": 1, "outer_planes_before_relaxing": "Dy₃O₃, DyO₃ at 0.4 Å, DyO₃ at 1.9 Å, Dy₃O₂ at 2.2 Å", "on_the_relaxed_bare_face": "each element's outermost atom lies at a depth of 0.0 Å for O and 0.1 Å for Dy", "note": "The lattice lengths are the unstrained crystal's, and the bare levels the strained film's.", "hse06_gap_eV": 5.49, "r2scan_rvv10_gap_without_spin_orbit_coupling_eV": 4.43, "spin_orbit_coupling_included": true, "bare_ionisation_energy_eV": 5.99, "bare_electron_affinity_eV": 0.5}, "fit": "1 cell of Dy₂O₃(110) on 4 of SiGe(110), with [1-1-1] along [1-1-1], in 86.5 Å² and 204 atoms; the film is strained by +4.7% and +4.7% in the plane and −3.3% along its normal", "values": {"valence_offset_eV": -4.02, "conduction_offset_eV": 0.47, "work_of_separation_J_per_m2": 2.01, "shortest_distance_across_A": 1.7, "interface_dipole_eV": -3.19, "alignment": "straddling (type I), with the lower conduction edge in SiGe and the higher valence edge in SiGe"}, "standard_errors": {"work_of_separation_J_per_m2": 0.04, "valence_offset_eV": 0.29, "conduction_offset_eV": 0.29, "interface_dipole_eV": 0.36, "shortest_distance_across_A": 0.01}, "definitions": {"valence_offset_eV": "The film's valence edge less the substrate's.", "conduction_offset_eV": "The film's conduction edge less the substrate's.", "work_of_separation_J_per_m2": "The energy to part the interface into two relaxed slabs, with the film still strained.", "shortest_distance_across_A": "The shortest distance between an atom of the substrate and one of the film.", "interface_dipole_eV": "How far joining raises the film's levels against the substrate's, from where a common vacuum level puts them.", "standard_errors": "Rough allowances for tied endings, a field in a slab, charge in r²SCAN's bands or a semimetal's gap on the k-mesh. They aren't statistical, and leave out the method's own error."}, "search": ["the learned potential PET-MAD, with D3's dispersion, relaxed 32 placings of 2 pairs of endings, and has a work of separation of 2.02 J/m² for this one", "SiGe ends, before relaxing and in one cell of its face, in SiGe, SiGe at 2.0 Å", "Dy₂O₃ ends, before relaxing and in one cell of its face, in Dy₃O₃, DyO₃ at 0.4 Å, DyO₃ at 1.9 Å, Dy₃O₂ at 2.2 Å", "the far face of SiGe, away from the interface, is capped with hydrogen, which the count of atoms includes", "the potential has no spin, and was given Y in place of Dy"], "other_endings": ["in the same DFT with Dy₂O₃ ending in DyO₃, Dy₃O₂ at 0.4 Å, O at 0.6 Å, Dy₃O₃ at 2.1 Å, which ranks 0.07 J/m² behind: valence offset −3.44 eV, conduction offset +1.04 eV, dipole −2.46 eV and work of separation 1.94 J/m², with a bare ionisation energy of 6.14 eV for Dy₂O₃ and O–Si nearest across (its joined cell's furthest atom, of O, moved 0.57 Å; less sure, for states deep in a bare slab's gap)", "another pair of endings ties with the first, in this ranking or in the potential's alone, so its values could have come first"], "bonding": "shortest distance across 1.70 Å (O–Si, the film's atom first); contacts within 1.17 times their covalent radii and 0.7 Å of both atoms' shortest: O–Si 4.6 per nm² at 1.70–1.78 Å, Dy–Ge 5.8 per nm² at 2.84–3.40 Å", "structure": {"cell_A": [[7.821, 5.53, 0.0], [-7.821, 5.53, 0.0], [0.0, 0.0, 56.0]], "symbols": "Ge Si Ge Si Ge Si Ge Si Ge Si Ge Si Ge Si Ge Si Ge Si Ge Si Ge Si Ge Si H H Ge Si Ge Si Ge Si Ge Si Ge Si Ge Si Ge Si Ge Si Ge Si Ge Si Ge Si Ge Si H H Ge Si Ge Si Ge Si Ge Si Ge Si Ge Si Ge Si Ge Si Ge Si Ge Si Ge Si Ge Si H H Ge Si Ge Si Ge Si Ge Si Ge Si Ge Si Ge Si Ge Si Ge Si Ge Si Ge Si Ge Si H H O Dy O O Dy Dy O O Dy O Dy O O O Dy Dy O O O Dy O Dy O O Dy Dy O O Dy O Dy O O O Dy Dy O O O Dy O Dy O O Dy Dy O O Dy O Dy O O O Dy Dy O O O Dy O Dy O O Dy Dy O O Dy O Dy O O O Dy Dy O O O Dy O Dy O O Dy Dy O O Dy O Dy O O O Dy Dy O O O Dy", "substrate_atoms": 104, "positions_from_the_learned_potential_A": [[-1.95, 8.28, 8.7], [0.01, 6.93, 8.68], [-3.9, 5.53, 10.62], [5.87, 4.15, 10.62], [-1.95, 8.3, 12.57], [-3.91, 6.91, 12.57], [-3.91, 5.53, 14.53], [-1.96, 9.68, 14.53], [-1.96, 8.3, 16.48], [-3.91, 6.91, 16.48], [3.91, 5.53, 18.44], [5.87, 4.15, 18.44], [-1.96, 8.3, 20.39], [-3.91, 6.91, 20.39], [-3.91, 5.53, 22.35], [5.87, 4.15, 22.35], [-1.96, 8.3, 24.3], [-3.91, 6.91, 24.3], [-3.91, 5.52, 26.24], [-1.96, 9.67, 26.29], [-1.94, 8.29, 28.25], [-3.92, 6.93, 28.15], [-3.89, 5.75, 30.18], [5.93, 4.21, 30.22], [-1.95, 9.17, 7.45], [0.01, 6.05, 7.48], [1.96, 2.75, 8.7], [-3.9, 6.93, 8.68], [-7.81, 5.53, 10.62], [1.96, 4.15, 10.62], [1.96, 2.77, 12.57], [0.0, 1.38, 12.57], [0.0, 0.0, 14.53], [1.96, 4.15, 14.53], [1.96, 2.77, 16.48], [-0.0, 1.38, 16.48], [-0.0, 5.53, 18.44], [1.96, 4.15, 18.44], [1.96, 2.77, 20.39], [0.0, 1.38, 20.39], [0.0, 0.0, 22.35], [1.96, 4.15, 22.35], [1.96, 2.77, 24.3], [0.0, 1.38, 24.3], [-0.0, 11.04, 26.23], [1.95, 4.15, 26.27], [1.91, 2.72, 28.18], [-0.05, 1.35, 28.16], [-0.02, 0.15, 30.17], [1.87, 4.12, 30.13], [1.96, 3.64, 7.45], [-3.9, 6.05, 7.48], [1.96, 8.28, 8.7], [3.92, 6.93, 8.68], [0.01, 5.53, 10.62], [-5.86, 4.15, 10.62], [1.96, 8.3, 12.57], [0.0, 6.91, 12.57], [0.0, 5.53, 14.53], [1.96, 9.68, 14.53], [1.96, 8.3, 16.48], [0.0, 6.91, 16.48], [-0.0, 11.06, 18.44], [1.96, 9.68, 18.44], [1.96, 8.3, 20.39], [0.0, 6.91, 20.39], [0.0, 5.53, 22.35], [1.96, 9.68, 22.35], [1.96, 8.3, 24.3], [0.0, 6.91, 24.3], [-0.0, 5.52, 26.24], [1.97, 9.65, 26.31], [1.99, 8.31, 28.33], [0.03, 6.93, 28.17], [0.02, 5.61, 30.12], [-5.86, 4.43, 30.22], [1.96, 9.17, 7.45], [3.92, 6.05, 7.48], [-1.95, 2.75, 8.7], [0.01, 1.4, 8.68], [3.92, 5.53, 10.62], [-1.95, 4.15, 10.62], [-1.95, 2.77, 12.57], [3.91, 6.91, 12.57], [3.91, 5.53, 14.53], [-1.96, 4.15, 14.53], [-1.96, 2.77, 16.48], [3.91, 6.91, 16.48], [-3.91, 5.53, 18.44], [-1.96, 4.15, 18.44], [-1.96, 2.77, 20.39], [3.91, 6.91, 20.39], [3.91, 5.53, 22.35], [-1.96, 4.15, 22.35], [-1.96, 2.77, 24.3], [3.91, 6.91, 24.3], [3.91, 5.53, 26.26], [-1.97, 4.13, 26.29], [-2.0, 2.75, 28.27], [3.9, 6.82, 28.29], [3.87, 5.47, 30.28], [-1.97, 4.36, 30.13], [-1.95, 3.64, 7.45], [0.01, 0.52, 7.48], [-0.24, 3.49, 48.55], [-5.54, 4.91, 48.33], [-3.9, 3.46, 48.48], [3.68, 4.17, 48.29], [-2.0, 4.76, 48.18], [5.77, 4.85, 48.17], [0.09, 0.18, 48.24], [-0.3, 6.22, 47.97], [1.49, 4.77, 48.03], [-3.94, 6.25, 47.96], [-0.3, 2.01, 46.91], [-1.78, 8.84, 46.73], [1.82, 9.23, 46.64], [5.49, 6.28, 46.62], [3.8, 7.94, 46.54], [-4.01, 8.04, 46.64], [2.17, 6.31, 46.43], [-1.98, 3.65, 46.32], [1.61, 3.29, 46.39], [0.19, 7.56, 46.33], [-4.13, 6.32, 45.01], [6.09, 4.81, 44.88], [0.09, 0.8, 44.94], [-0.25, 5.93, 44.77], [1.88, 4.86, 44.69], [-5.95, 4.87, 44.67], [3.99, 3.78, 44.63], [-4.18, 3.38, 44.46], [-2.34, 4.9, 44.48], [0.01, 8.95, 44.39], [-4.27, 7.63, 43.11], [2.13, 6.44, 43.07], [5.71, 6.02, 43.06], [1.54, 3.43, 42.94], [-0.09, 1.77, 42.9], [-0.08, 7.24, 42.89], [-1.71, 3.43, 42.85], [-5.89, 6.02, 42.73], [-2.31, 6.44, 42.72], [4.1, 7.62, 42.68], [-0.21, 8.96, 41.39], [2.16, 4.9, 41.3], [4.01, 3.38, 41.32], [-4.16, 3.78, 41.19], [5.78, 4.87, 41.09], [-2.04, 4.86, 41.09], [0.07, 5.96, 40.99], [-0.27, 0.82, 40.86], [-6.23, 4.83, 40.87], [3.95, 6.31, 40.78], [-0.37, 7.64, 39.49], [-1.78, 3.29, 39.45], [1.8, 3.72, 39.45], [-2.37, 6.3, 39.32], [-4.0, 7.96, 39.28], [3.82, 8.02, 39.28], [-5.62, 6.3, 39.24], [-1.97, 9.24, 39.11], [1.61, 8.82, 39.11], [0.19, 2.11, 39.07], [3.7, 6.3, 37.78], [-1.76, 4.83, 37.69], [0.09, 6.35, 37.7], [-0.25, 0.43, 37.57], [-5.95, 4.87, 37.47], [1.87, 4.87, 37.47], [-3.84, 3.78, 37.38], [3.64, 3.38, 37.25], [5.49, 4.9, 37.26], [0.04, 3.43, 37.17], [3.55, 7.64, 35.85], [-5.66, 6.43, 35.79], [-2.13, 6.01, 35.8], [1.56, 8.98, 35.63], [-0.08, 7.33, 35.72], [-0.08, 1.73, 35.7], [-1.71, 8.97, 35.57], [1.9, 5.99, 35.52], [5.56, 6.43, 35.53], [-3.69, 7.66, 35.48], [-0.16, 3.49, 34.07], [-5.62, 4.98, 34.04], [-3.8, 3.52, 34.06], [3.71, 3.81, 33.87], [-2.04, 4.96, 33.81], [5.83, 4.97, 33.85], [0.15, 0.4, 33.78], [-0.39, 6.48, 33.66], [1.66, 4.93, 33.64], [-3.85, 6.43, 33.52], [-0.37, 2.1, 32.32], [-1.79, 8.93, 31.79], [1.94, 9.33, 31.82], [5.55, 6.72, 32.69], [3.89, 7.9, 32.1], [-3.94, 8.05, 32.07], [2.15, 6.79, 32.73], [-1.96, 3.7, 31.69], [1.76, 3.29, 31.65], [0.31, 7.69, 32.04]], "relaxed_positions_A": [[-1.95, 8.28, 8.7], [0.01, 6.93, 8.68], [-3.9, 5.53, 10.62], [5.87, 4.15, 10.62], [-1.95, 8.3, 12.57], [-3.91, 6.91, 12.57], [-3.91, 5.53, 14.53], [-1.96, 9.68, 14.53], [-1.96, 8.3, 16.48], [-3.91, 6.91, 16.48], [3.91, 5.53, 18.44], [5.87, 4.15, 18.44], [-1.96, 8.3, 20.39], [-3.91, 6.91, 20.39], [-3.91, 5.53, 22.35], [5.87, 4.15, 22.35], [-1.96, 8.3, 24.3], [-3.91, 6.91, 24.3], [-3.91, 5.52, 26.22], [-1.96, 9.67, 26.28], [-1.93, 8.29, 28.26], [-3.9, 6.93, 28.12], [-3.87, 5.75, 30.16], [5.94, 4.22, 30.2], [-1.95, 9.17, 7.45], [0.01, 6.05, 7.48], [1.96, 2.75, 8.7], [-3.9, 6.93, 8.68], [-7.81, 5.53, 10.62], [1.96, 4.15, 10.62], [1.96, 2.77, 12.57], [0.0, 1.38, 12.57], [0.0, 0.0, 14.53], [1.96, 4.15, 14.53], [1.96, 2.77, 16.48], [0.0, 1.38, 16.48], [0.0, 5.53, 18.44], [1.96, 4.15, 18.44], [1.96, 2.77, 20.39], [0.0, 1.38, 20.39], [0.0, 0.0, 22.35], [1.96, 4.15, 22.35], [1.96, 2.77, 24.3], [0.0, 1.38, 24.3], [-0.0, 11.03, 26.22], [1.96, 4.15, 26.26], [1.93, 2.72, 28.18], [-0.04, 1.37, 28.13], [-0.01, 0.17, 30.15], [1.89, 4.11, 30.11], [1.96, 3.64, 7.45], [-3.9, 6.05, 7.48], [1.96, 8.28, 8.7], [3.92, 6.93, 8.68], [0.01, 5.53, 10.62], [-5.86, 4.15, 10.62], [1.96, 8.3, 12.57], [0.0, 6.91, 12.57], [0.0, 5.53, 14.53], [1.96, 9.68, 14.53], [1.96, 8.3, 16.48], [0.0, 6.91, 16.48], [0.0, 11.06, 18.44], [1.96, 9.68, 18.44], [1.96, 8.3, 20.39], [0.0, 6.91, 20.39], [0.0, 5.53, 22.35], [1.96, 9.68, 22.35], [1.96, 8.3, 24.3], [0.0, 6.91, 24.3], [-0.0, 5.52, 26.24], [1.97, 9.66, 26.31], [2.0, 8.31, 28.36], [0.04, 6.94, 28.17], [0.05, 5.6, 30.12], [-5.85, 4.44, 30.2], [1.96, 9.17, 7.45], [3.92, 6.05, 7.48], [-1.95, 2.75, 8.7], [0.01, 1.4, 8.68], [3.92, 5.53, 10.62], [-1.95, 4.15, 10.62], [-1.95, 2.77, 12.57], [3.91, 6.91, 12.57], [3.91, 5.53, 14.53], [-1.96, 4.15, 14.53], [-1.96, 2.77, 16.48], [3.91, 6.91, 16.48], [-3.91, 5.53, 18.44], [-1.96, 4.15, 18.44], [-1.96, 2.77, 20.39], [3.91, 6.91, 20.39], [3.91, 5.53, 22.35], [-1.96, 4.15, 22.35], [-1.96, 2.77, 24.3], [3.91, 6.91, 24.3], [3.91, 5.54, 26.26], [-1.97, 4.13, 26.29], [-1.99, 2.75, 28.28], [3.9, 6.83, 28.28], [3.87, 5.47, 30.28], [-1.96, 4.36, 30.11], [-1.95, 3.64, 7.45], [0.01, 0.52, 7.48], [-0.25, 3.5, 48.45], [-5.56, 4.91, 48.23], [-3.91, 3.46, 48.38], [3.67, 4.18, 48.19], [-2.01, 4.77, 48.08], [5.76, 4.85, 48.07], [0.08, 0.19, 48.14], [-0.32, 6.23, 47.87], [1.47, 4.77, 47.93], [-3.96, 6.26, 47.86], [-0.32, 2.02, 46.81], [-1.8, 8.85, 46.63], [1.8, 9.24, 46.54], [5.47, 6.29, 46.52], [3.79, 7.95, 46.44], [-4.02, 8.05, 46.54], [2.15, 6.32, 46.33], [-1.99, 3.66, 46.22], [1.59, 3.29, 46.29], [0.17, 7.57, 46.23], [-4.15, 6.33, 44.92], [6.08, 4.82, 44.78], [0.08, 0.81, 44.85], [-0.27, 5.94, 44.67], [1.86, 4.87, 44.59], [-5.96, 4.87, 44.58], [3.98, 3.78, 44.53], [-4.2, 3.39, 44.36], [-2.35, 4.9, 44.38], [-0.01, 8.96, 44.29], [-4.29, 7.63, 43.01], [2.11, 6.45, 42.97], [5.69, 6.03, 42.97], [1.52, 3.44, 42.84], [-0.1, 1.78, 42.8], [-0.1, 7.25, 42.79], [-1.73, 3.43, 42.75], [-5.9, 6.03, 42.63], [-2.32, 6.44, 42.63], [4.09, 7.63, 42.58], [-0.23, 8.96, 41.29], [2.14, 4.9, 41.21], [3.99, 3.39, 41.22], [-4.18, 3.78, 41.09], [5.76, 4.87, 40.99], [-2.06, 4.87, 40.99], [0.06, 5.96, 40.89], [-0.29, 0.82, 40.76], [-6.25, 4.84, 40.77], [3.93, 6.31, 40.68], [-0.38, 7.65, 39.39], [-1.8, 3.3, 39.35], [1.79, 3.72, 39.35], [-2.39, 6.31, 39.23], [-4.02, 7.97, 39.18], [3.8, 8.02, 39.18], [-5.64, 6.31, 39.14], [-1.99, 9.25, 39.01], [1.59, 8.83, 39.01], [0.17, 2.11, 38.97], [3.68, 6.31, 37.68], [-1.77, 4.84, 37.59], [0.08, 6.36, 37.6], [-0.27, 0.43, 37.47], [-5.97, 4.87, 37.38], [1.85, 4.87, 37.38], [-3.85, 3.78, 37.28], [3.62, 3.39, 37.15], [5.48, 4.91, 37.16], [0.02, 3.44, 37.07], [3.52, 7.64, 35.72], [-5.68, 6.44, 35.73], [-2.13, 6.03, 35.73], [1.54, 8.99, 35.57], [-0.08, 7.34, 35.61], [-0.1, 1.73, 35.59], [-1.72, 8.98, 35.53], [1.89, 5.99, 35.45], [5.54, 6.44, 35.47], [-3.69, 7.67, 35.38], [-0.16, 3.51, 34.02], [-5.62, 4.98, 33.95], [-3.81, 3.56, 34.01], [3.71, 3.81, 33.83], [-2.04, 4.96, 33.72], [5.82, 4.98, 33.75], [0.13, 0.41, 33.73], [-0.4, 6.5, 33.57], [1.67, 4.95, 33.53], [-3.87, 6.45, 33.46], [-0.38, 2.12, 32.26], [-1.8, 8.93, 31.78], [1.94, 9.36, 31.81], [5.53, 6.78, 32.7], [3.88, 7.92, 32.01], [-3.94, 8.06, 31.99], [2.16, 6.89, 32.79], [-1.96, 3.69, 31.67], [1.77, 3.27, 31.64], [0.31, 7.73, 31.98]], "largest_force_eV_per_A": 0.065}, "notes_on_the_results": {"warnings": ["Alone, the slab of SiGe has states deep in its gap, as a face that isn't fully reconstructed does. Its bare levels, the dipole and the work may therefore be far from a real surface's, and so may the line-up where the crystals hardly bond.", "In the slab of Dy₂O₃, the elements' potentials have shifted from the bulk's by amounts that differ by 0.40 eV, and their mean places its edges."]}, "run_times": ["structure search with the learned potential PET-MAD and D3 (204 atoms): 598 s on 16 vCPUs (AMD EPYC).", "r²SCAN+rVV10 potentials and edges of a bulk crystal in our DFT code, 2 runs (2 to 40 atoms): 3 to 9 s each on 16 vCPUs (AMD EPYC).", "HSE06 band edges of a bulk crystal in our DFT code (2 atoms): 4 s on 16 vCPUs (AMD EPYC).", "HSE06 band edges of a bulk crystal in our DFT code (40 atoms): 116 s on 60 vCPUs (AMD EPYC).", "r²SCAN+rVV10 relaxation of a slab in our DFT code, 5 runs (100 to 204 atoms): 67 to 1,460 s each on 16 vCPUs (AMD EPYC).", "r²SCAN+rVV10 single point of a slab in our DFT code, 2 runs (204 atoms): 433 to 465 s each on 60 vCPUs (AMD EPYC, Intel Xeon).", "r²SCAN+rVV10 single point of a slab in our DFT code, 3 runs (100 to 104 atoms): 95 to 107 s each on 16 vCPUs (AMD EPYC)."]}